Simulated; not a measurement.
{"formula": "CaMgRhIn3", "space_group": "Pmma", "property": "orbital make-up of the electronic states", "method": {"name": "r²SCAN, with Löwdin's projections of the states", "program": "our DFT code", "known_error": "In our tests on 61 crystals, our DFT code and VASP agreed within 0.05 eV on a centre and 1 point on a share nine times in ten, but another choice of orbitals often changes a share by 10 to 60% of itself, and typically moves a centre by 0.1 eV, or by 0.3 for an early metal's d and 0.7 for a metal's p."}, "notes": ["Our DFT code projects the states on free atoms' orbitals, made orthogonal by Löwdin's method, and our own script averages over energy, so counts and shares are approximate.", "A shell's centre is the mean energy of the middle 80% of its filled states, over all its element's atoms, and its marks are the means around their 10% and 90% points. Its count includes its share of the bonds, so a formally empty shell has one too.", "Energies are from the Fermi level, and states are counted down to −12 eV, or −17 for In 5s and In 5p. A shell may have gaps between its marks, so its centre is a mean and needn't be a level. Weight in a distant band can pull a mark far out, and the centre too.", "Densities of states are of both spins, and are converged to about 5%, except beside narrow peaks and in dips. Those at the Fermi level are averaged over about 0.1 eV, so beside a steep edge they take in its tail.", "The rest of the states lies in shells that aren't named, such as most elements' outer s, or in no orbital, as between the atoms. Most metals' empty p shells aren't projected on, so their neighbours' counts and shares take in part of that weight.", "The empty d shell of Ca is projected on for the shares, and not for the counts.", "The d shell of Ca is wide enough to take in part of the neighbours' states, so its weight at the Fermi level can be too high.", "These states are calculated without spin–orbit coupling, which would split In 5p."], "structure": {"cell": {"a": 8.848, "b": 4.008, "c": 7.545}, "sites": [["Ca", "2e", 0.25, 0, 0.4039], ["Mg", "2a", 0, 0, 0], ["Rh", "2e", 0.25, 0, 0.8075], ["In", "2f", 0.25, 0.5, 0.0619], ["In", "4j", 0.0575, 0.5, 0.6917]], "relaxed_in": "r²SCAN", "starting_structure": "a guess, made by putting other elements into another crystal's structure, and relaxing or resizing it with learned potentials"}, "values": {"filled_shells": {"Rh 4d": {"electrons_per_atom": 8.6, "centre_eV": -2.17, "lower_mark_eV": -3.6, "upper_mark_eV": -1.0}, "In 5s": {"electrons_per_atom": 1.3, "centre_eV": -5.56, "lower_mark_eV": -7.9, "upper_mark_eV": -2.0}, "In 5p": {"electrons_per_atom": 2.5, "centre_eV": -2.5, "lower_mark_eV": -6.2, "upper_mark_eV": -0.4}}, "states_at_the_fermi_level_per_eV_per_atom": 0.35, "mean_states_per_eV_per_atom_in_ranges_from_the_fermi_level": {"−1.5 to 0 eV": 0.58, "−0.3 to 0 eV": 0.48, "0 to 0.3 eV": 0.29, "0 to 1.5 eV": 0.27}, "shares_at_the_fermi_level_percent": {"In 5p": 58, "Rh 4d": 17, "Ca 3d": 13, "In 5s": 5, "the rest": 8}, "states_at_the_fermi_level_per_eV_per_atom_of_its_element": {"Ca 3d": 0.27, "Rh 4d": 0.35, "In 5s": 0.036, "In 5p": 0.41}}, "ground_state": {"method": "r²SCAN", "program": "our DFT code", "energy_above_hull_meV_per_atom": 5, "magnetic_order": "none"}, "notes_on_the_results": {"notes": ["Within 1.5 eV of the Fermi level the density of states, per eV and atom and averaged over about 0.1 eV, is highest (0.70) at −1.40 eV. Within 1.5 eV of the Fermi level it is lowest (0.19) at +0.95 eV."]}, "run_times": {"this_property": ["Our DFT code, r²SCAN single point with density of states, 2 runs (12 atoms, 180 k-points, 1,152-point k-mesh for the density of states): 32 to 37 s each on 16 vCPUs (AMD EPYC).", "Of these, the runs added for the analysis of the shells (methods run: r²SCAN) used 9.9 vCPU-minutes.", "Of these, the runs added for the analysis of the Fermi level (methods run: r²SCAN) used 8.5 vCPU-minutes.", "A calculation may also rest on runs that weren't added for it."]}}